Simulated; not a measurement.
{"title": "Electromigration barriers: the divacancy in PdSi", "crystal": {"formula": "PdSi", "structure": "MnP type", "space group": "Pnma (62)", "r²SCAN conventional cell's edges in Å, and its angles": [5.583, 3.45, 6.13, 90.0, 90.0, 90.0]}, "method": "Plane-wave PAW DFT in our DFT code, in a periodic cell of 96 sites, at the perfect crystal's lattice at 0 K, with no spin–orbit coupling or zero-point energy. The learned potential PET-MAD proposed the starting structures, and gives none of the values. Structures and vibrations are r²SCAN's, without spin, with 0.25 eV of Gaussian smearing and k-points about 0.26 Å⁻¹ apart. Energies are single points on an interpolated mesh that is three times as fine, extrapolated from 0.15 eV of smearing to none, each with a search for lower electronic and magnetic states at 0.41 Å⁻¹. PBEsol and RPBE take those structures, scaled to their own volumes of the crystal. The smooth cutoff's middle is 390 eV in r²SCAN and 360 eV in the others. Each energy is corrected to zero pressure, by r²SCAN's stress and bulk modulus. The vibrations of form 2, form 3, form 4, form 5, the saddle of hop 2, the saddle of hop 3, the saddle of hop 4, the saddle of hop 5, the saddle of hop 6 and the saddle of hop 7 were run separately, in 84 minutes on an H100, and aren't among its listed runs.", "lab_check": "This method missed its lab check. The main method differed from the measured values of 12 energies of vacancies' formation and migration by 12% on average; 5 elements' activation energies of self-diffusion by 3% on average; 5 elements' diffusion coefficients at high temperatures by a factor of 6.9 on average (all too low); 7 tracers' activation energies in compounds by 27% on average (5 too high); and 4 tracers' diffusion coefficients in compounds by a factor of 110 on average (all too low). Those are in Al, Co, Cu, Mo, MoSi2, Ni2Si, Ni3Al, NiAl, TiAl and W, and we found no firm value for Ru, Rh or Ir. Only the compounds' tracers were outside our limits. Compounds were taken as exactly stoichiometric, though a slight excess of one element can move their energies by more than these misses.", "our_tests": "In r²SCAN, in five or six crystals of high symmetry, cells of over twice the size moved 24 single defects' formation energies by 2% on average (0.13 eV at most), and 10 vacancies' barriers by 2% (0.08 eV). One of those cells' 9 searches for an interstitial missed its lowest form, by 0.2 eV. Denser k-points moved such energies by under 1% on average, and prefactors by up to threefold. A second search, on another potential, repeated 20 of 20 defects' barriers, and VASP's single points differed on 13 by under 1% on average (0.04 eV at most). A search can still miss a lower form or route. ", "about": "As this defect travels it carries 1 Pd atom the other way and 1 Si atom the other way. A migration barrier is the highest saddle of the lowest route found on which the defect advances without end, over the lowest form that has the same atoms, which needn't lie on that route. How much it carries depends on its number too, so the activation energy adds its formation energy, with atoms taken from or given to the bulk. That is an effective energy at 300 °C, with the chemical potentials that the bulk's single defects set at the exact composition. Rates are from classical harmonic transition-state theory, with the forms in equilibrium with each other, and are poor for barriers under about 0.15 eV. All methods use r²SCAN's vibrations of all the free atoms, in which any mode under 1.0 THz counts as that, but for a saddle's unstable one. Diffusion is that of a walk on the listed hops. A hop with no prefactor of its own takes that of r²SCAN's limiting one, and a form with no vibrations of its own takes the entropy of r²SCAN's lowest. The walk's count of parallel paths can be threefold off. The temperatures stand for a working chip, an accelerated test and the hottest step in making its wiring, at zero pressure. The current's force isn't calculated here. Lengths are in Å, volumes in Å³, charges in e and moments in μB. Bader charges are rough, and are left out where the program found their basins unstable.", "search": {"about": "The potential tried hops of near atoms of either element into an empty site, and of two in a chain where one alone fell back. The defect had to stay within about 5 Å across, with at most three further misplaced atoms or empty sites. It sought no saddle over 7 eV. r²SCAN screened the likely hops by single points, and refined the lowest routes by climbing-image elastic bands.", "on the potential": {"forms": 148, "elastic bands": 1392}, "in r²SCAN": {"single points": 46, "relaxations": 12, "elastic bands": 14}}, "effective formation energy of its lowest form, eV": {"r²SCAN": 1.49, "PBEsol": 1.79, "RPBE": 1.37, "spread": "0.42 eV, or 27% of their mean size"}, "binding energy of form 1 against its parts far apart (Si vacancy and Pd vacancy), in eV, positive if bound": {"r²SCAN": 0.13, "PBEsol": 0.11, "RPBE": 0.12}, "supercell": [[0.0, -10.3501, 6.1305], [0.0, 10.3501, 6.1305], [-11.1664, 0.0, -6.1305]], "perfect crystal, in r²SCAN": {"Si": {"mean Bader charge": 0.62, "mean Bader volume": 12.7}, "Pd": {"mean Bader charge": -0.62, "mean Bader volume": 16.8}}, "forms, with energies over each method's lowest": [{"form": 1, "energy, eV": {"r²SCAN": 0.0, "PBEsol": 0.0, "RPBE": 0.0}, "in r²SCAN": {"parts": [{"part": "Si vacancy", "neighbours": {"Pd": "1 at 2.45, 2 at 2.53, 1 at 2.64, 1 at 2.68", "Si": "2 at 2.64"}, "neighbours in the perfect cell": {"Pd": "1 at 2.44, 2 at 2.47, 1 at 2.53, 2 at 2.59", "Si": "2 at 2.76"}, "neighbours' mean Bader charges": {"Pd": -0.67, "Si": 0.55}}, {"part": "Pd vacancy", "neighbours": {"Si": "1 at 2.19, 1 at 2.26, 1 at 2.38, 1 at 2.54, 1 at 2.55", "Pd": "1 at 2.82, 1 at 2.87, 2 at 2.89"}, "neighbours in the perfect cell": {"Si": "1 at 2.44, 2 at 2.47, 1 at 2.53, 2 at 2.59", "Pd": "2 at 2.88, 2 at 2.91"}, "neighbours' mean Bader charges": {"Si": 0.57, "Pd": -0.72}}], "the parts' distances from each other": [2.47], "structure": {"elements, in order": "Si47Pd47", "positions": [[-4.7211, -2.58, 3.393], [-0.987, -0.8698, 2.6261], [-1.828, -2.6002, 5.6896], [-3.801, -0.8839, 0.4661], [-4.6063, 7.7575, 3.5136], [-0.9824, -0.8638, 8.7642], [-1.8339, 7.7527, 5.6975], [-3.7649, -0.8529, 6.5737], [-4.6249, 0.8267, 3.4925], [-0.9677, 2.5975, 2.6289], [-1.8177, 0.8514, 5.6825], [-3.7909, 2.5676, 0.4513], [-4.6198, -9.4752, 3.5025], [-0.9884, 2.592, 8.7601], [-1.8285, 0.8689, -0.4352], [-3.7954, 2.6051, 6.5713], [-4.6261, 4.3036, 3.4962], [-0.9995, -4.3174, 8.7639], [-1.831, 4.3187, 5.7115], [-3.7874, -4.3081, 6.5625], [-4.7072, -5.9734, 3.4743], [-0.9705, -4.3189, 2.6445], [-1.8218, -6.0205, 5.6887], [-3.834, 6.0378, 6.6111], [-10.1574, 4.3403, -2.6283], [-7.3492, 4.3616, -0.4928], [-9.2872, -4.307, 0.4922], [-10.1612, -2.6081, 3.5075], [-6.4862, -1.1621, 2.5535], [-7.3464, -2.6115, 5.6461], [-9.357, -0.8518, 0.4187], [-10.1745, 0.8559, -2.626], [-6.5538, -7.6649, 2.6323], [-7.3855, 0.8377, -0.4431], [-9.3548, -7.7571, 0.4293], [-10.1688, 0.8598, 3.5101], [-6.5563, 2.5308, 2.5944], [-7.3905, 0.853, 5.6687], [-9.338, 2.5861, 0.4404], [-10.165, 4.3302, 3.5047], [-6.5513, 6.0331, 2.6263], [-7.3708, -6.0069, -0.3993], [-9.3389, 6.0381, 0.4105], [-10.1594, -2.5994, -2.6194], [-6.5576, 9.5157, 2.6229], [-7.263, -2.6008, -0.3293], [-9.3317, -0.862, 6.5567], [-0.0216, -0.8693, 4.9543], [-2.8294, -2.6072, 1.8687], [-2.8289, -0.891, 4.224], [-5.5625, -2.569, 7.3261], [-0.0036, -0.8658, 11.0895], [-2.775, -2.5854, 8.038], [-2.8123, 9.4955, 4.2461], [-5.5749, 0.7203, 1.1917], [-0.0087, 2.595, 4.9558], [-2.7712, 0.8688, 1.903], [-2.8022, 2.5859, 4.246], [-5.574, 0.9241, 7.3236], [-0.0114, -7.7581, 4.9525], [-2.7788, 0.8816, 8.0287], [-2.8201, -7.736, 4.2488], [-5.5655, 4.2974, 1.1637], [-0.0421, 6.0357, 4.9714], [-2.7838, 4.3023, 1.8979], [-2.8286, 6.0246, 4.2468], [-5.5084, -6.0582, 1.1346], [0.0155, -4.3068, 4.9782], [-2.7764, 4.3095, 8.0438], [-2.8147, -4.3166, 4.234], [-11.1655, -6.024, 1.1709], [-5.5674, -4.2716, 4.9526], [-8.3675, -6.0948, 1.8768], [-8.4004, -4.3035, 4.2499], [-11.1736, -2.5922, 1.1803], [-5.5902, -0.8081, 5.023], [-8.3841, -2.5058, 1.8391], [-8.3515, -0.8982, 4.2181], [-11.15, 0.8596, -4.9644], [-5.5996, 2.5541, -1.1476], [-8.3571, -9.47, 1.884], [-8.3799, 2.604, -1.8797], [-11.1584, 0.8597, 1.1687], [-5.6072, 2.5653, 4.9228], [-8.3699, 0.8616, 1.8808], [-8.3835, 2.5988, 4.2337], [-11.1432, 4.3088, 1.1716], [-5.612, 6.0652, 4.9847], [-8.3471, 4.3159, 1.8735], [-8.3713, -4.2971, -1.8898], [-11.162, 7.7608, 1.183], [-5.6039, -0.8987, -1.1721], [-8.3557, 7.759, 1.8712], [-8.3796, -0.8892, -1.8947]]}}}, {"form": 2, "energy, eV": {"r²SCAN": 0.06, "PBEsol": 0.06, "RPBE": 0.02}, "in r²SCAN": {"parts": ["Si vacancy", "Pd vacancy"], "the parts' distances from each other": [2.44], "its vibrations' entropy over form 1's, with thermal expansion, in k": 0.5, "its share of these defects at 300 °C": 0.18}}, {"form": 3, "energy, eV": {"r²SCAN": 0.08, "PBEsol": 0.08, "RPBE": 0.08}, "in r²SCAN": {"parts": ["Si vacancy", "Pd vacancy"], "the parts' distances from each other": [4.09], "its vibrations' entropy over form 1's, with thermal expansion, in k": -0.1, "its share of these defects at 300 °C": 0.05}}, {"form": 4, "energy, eV": {"r²SCAN": 0.14, "PBEsol": 0.14, "RPBE": 0.14}, "in r²SCAN": {"parts": ["Si vacancy", "Pd vacancy"], "the parts' distances from each other": [4.28], "its vibrations' entropy over form 1's, with thermal expansion, in k": 0.1, "its share of these defects at 300 °C": 0.05}}, {"form": 5, "energy, eV": {"r²SCAN": 0.14, "PBEsol": 0.13, "RPBE": 0.13}, "in r²SCAN": {"parts": ["Si vacancy", "Pd vacancy"], "the parts' distances from each other": [5.22], "its vibrations' entropy over form 1's, with thermal expansion, in k": 0.2, "its share of these defects at 300 °C": 0.04}}, {"form": 6, "energy, eV": {"r²SCAN": 0.18, "PBEsol": 0.14, "RPBE": 0.14}, "in r²SCAN": {"parts": ["Si vacancy", "Pd vacancy"], "the parts' distances from each other": [2.59]}}, {"form": 7, "energy, eV": {"r²SCAN": 0.45, "PBEsol": 0.53, "RPBE": 0.44}, "in r²SCAN": {"parts": ["Si vacancy", "Pd vacancy"], "the parts' distances from each other": [2.53], "other atoms far off any site, with that distance": [["Si", 1.13], ["Si", 1.04]]}}, {"form": 8, "energy, eV": {"r²SCAN": 0.49, "PBEsol": 0.42, "RPBE": 0.44}, "in r²SCAN": {"parts": ["Si vacancy", "Pd vacancy"], "the parts' distances from each other": [2.53]}}, {"form": 9, "energy, eV": {"r²SCAN": 0.6, "PBEsol": 0.76, "RPBE": 0.51}, "in r²SCAN": {"parts": ["Si vacancy", "Si vacancy", "Si on Pd's site"], "the parts' distances from each other, from an antisite's lattice site": [3.61, 2.53, 2.59]}}, {"form": 10, "energy, eV": {"r²SCAN": 0.71, "PBEsol": 0.59, "RPBE": 0.61}, "in r²SCAN": {"parts": ["Si vacancy", "Pd vacancy"], "the parts' distances from each other": [2.44], "other atoms far off any site, with that distance": [["Pd", 1.47]]}}, {"form": 11, "energy, eV": {"r²SCAN": 0.71, "PBEsol": 0.58, "RPBE": 0.63}, "in r²SCAN": {"parts": ["Pd vacancy", "Pd vacancy", "Pd on Si's site"], "the parts' distances from each other, from an antisite's lattice site": [2.88, 2.47, 2.59], "other atoms far off any site, with that distance": [["Pd", 1.04]]}}], "hops, with energies likewise": [{"hop": 1, "from form": 8, "to form": 7, "moves": ["Si goes 1.04 Å, from Si's site to off the sites"], "saddle, eV": {"r²SCAN": 0.61, "PBEsol": 0.53, "RPBE": 0.55}}, {"hop": 2, "from form": 1, "to form": 2, "moves": ["Si goes 3.29 Å, from Si's site to Si's site"], "saddle, eV": {"r²SCAN": 0.61, "PBEsol": 0.61, "RPBE": 0.55}, "r²SCAN Vineyard prefactor from form 1, THz": 44.0}, {"hop": 3, "from form": 6, "to form": 9, "moves": ["Si goes 1.94 Å along about ⟨102⟩, from Si's site to Pd's site"], "saddle, eV": {"r²SCAN": 0.74, "PBEsol": 0.88, "RPBE": 0.64}, "r²SCAN Vineyard prefactor from form 1, THz": 12.0}, {"hop": 4, "from form": 7, "to form": 9, "moves": ["Si goes 1.49 Å, from off the sites to Pd's site", "Si goes 1.12 Å, from off the sites to Si's site"], "saddle, eV": {"r²SCAN": 0.75, "PBEsol": 0.72, "RPBE": 0.64}, "r²SCAN Vineyard prefactor from form 1, THz": 110.0}, {"hop": 5, "from form": 10, "to form": 2, "moves": ["Pd goes 1.55 Å, from off the sites to Pd's site"], "saddle, eV": {"r²SCAN": 0.75, "PBEsol": 0.65, "RPBE": 0.65}, "r²SCAN Vineyard prefactor from form 1, THz": 290.0}, {"hop": 6, "from form": 6, "to form": 1, "moves": ["Si goes 3.31 Å, from Si's site to Si's site"], "saddle, eV": {"r²SCAN": 0.78, "PBEsol": 0.72, "RPBE": 0.69}, "r²SCAN Vineyard prefactor from form 1, THz": 130.0}, {"hop": 7, "from form": 6, "to form": 11, "moves": ["Pd goes 1.79 Å, from Pd's site to off the sites"], "saddle, eV": {"r²SCAN": 0.87, "PBEsol": 0.77, "RPBE": 0.75}, "r²SCAN Vineyard prefactor from form 1, THz": 160.0}, {"hop": 8, "from form": 2, "to form": 6, "moves": ["Pd goes 2.99 Å, from Pd's site to Pd's site"], "saddle, eV": {"r²SCAN": 0.86, "PBEsol": 0.76, "RPBE": 0.75}, "r²SCAN Vineyard prefactor from form 1, THz": 410.0, "note": "To within 0.15 Å, its saddle is also that of hop 9, and they share its rate in the diffusion."}, {"hop": 9, "from form": 6, "to form": 10, "moves": ["Pd goes 1.79 Å along about ⟨1-22⟩, from Pd's site to off the sites"], "saddle, eV": {"r²SCAN": 0.86, "PBEsol": 0.76, "RPBE": 0.75}, "r²SCAN Vineyard prefactor from form 1, THz": 410.0, "note": "To within 0.15 Å, its saddle is also that of hop 8, and they share its rate in the diffusion."}, {"hop": 10, "from form": 1, "to form": 11, "moves": ["Pd goes 1.9 Å, from Pd's site to off the sites"], "saddle, eV": {"r²SCAN": 0.94, "PBEsol": 0.84, "RPBE": 0.84}, "r²SCAN Vineyard prefactor from form 1, THz": 150.0}], "directions": {"along a": {"the hops in one period of r²SCAN's route, each in some orientation and sense": [10, 7, 6, 10, 7, 6], "limiting hop": {"r²SCAN": 10, "PBEsol": 10, "RPBE": 10}, "migration barrier, eV": {"r²SCAN": 0.94, "PBEsol": 0.84, "RPBE": 0.84, "spread": "0.11 eV, or 12% of their mean size"}, "activation energy, with its formation, eV": {"r²SCAN": 2.43, "PBEsol": 2.62, "RPBE": 2.2, "spread": "0.42 eV, or 17% of their mean size"}, "r²SCAN migration volume": -3.7, "rates": {"r²SCAN unstable mode, i THz": 2.2, "r²SCAN Vineyard prefactor from form 1, in the fixed cell, THz": 150.0, "prefactor with thermal expansion, as used, THz": 31.0, "log10 of the passages over one such saddle each way, per second, over the number of defects in the lowest form": {"100 °C": {"r²SCAN": 0.8, "PBEsol": 2.2, "RPBE": 2.2, "spread": 1.4}, "300 °C": {"r²SCAN": 5.2, "PBEsol": 6.1, "RPBE": 6.2, "spread": 1.0}, "400 °C": {"r²SCAN": 6.4, "PBEsol": 7.2, "RPBE": 7.2, "spread": 0.8}}}, "log10 of the defect's own diffusion coefficient at 300 °C, in cm²/s": {"r²SCAN": -10.2, "PBEsol": -9.3, "RPBE": -9.3}, "limiting saddle, in r²SCAN": {"moving atoms": [{"element": "Pd", "off the straight line": 0.06, "neighbours": {"Si": "1 at 2.36, 1 at 2.38, 1 at 2.55, 1 at 2.77", "Pd": "1 at 2.79"}, "Bader charge": -0.55, "Bader volume": 19.8}], "structure": {"elements, in order": "Si47Pd47", "positions": [[-4.9312, -2.6841, 3.2326], [-0.9968, -0.8672, 2.6398], [-1.8324, -2.5915, 5.6686], [-3.8072, -0.8762, 0.4598], [-4.5976, 7.7663, 3.5053], [-0.977, -0.8503, 8.757], [-1.8352, 7.7545, 5.7065], [-3.785, -0.853, 6.5507], [-4.6183, 0.8139, 3.487], [-0.9654, 2.604, 2.63], [-1.8135, 0.8418, 5.6781], [-3.7782, 2.5806, 0.4405], [-4.6234, -9.4692, 3.494], [-0.9836, 2.5935, 8.763], [-1.8116, 0.8547, -0.4323], [-3.8027, 2.6067, 6.5681], [-4.6168, 4.2964, 3.4916], [-0.982, -4.3047, 8.7566], [-1.8163, 4.3281, 5.7082], [-3.7971, -4.3065, 6.5448], [-4.692, -5.9812, 3.4692], [-0.9771, -4.3113, 2.6659], [-1.8038, -6.0077, 5.6776], [-3.8248, 6.0358, 6.592], [-10.1617, 4.3368, -2.6284], [-7.3711, 4.3412, -0.4621], [-9.2174, -4.1238, 0.571], [-10.0711, -2.6293, 3.4243], [-6.592, -0.9392, 2.5712], [-7.3725, -2.6218, 5.6847], [-9.2893, -1.0383, 0.48], [-10.16, 0.8418, -2.5992], [-6.5653, -7.6606, 2.6138], [-7.3911, 0.8565, -0.4551], [-9.3404, -7.7226, 0.4416], [-10.1712, 0.8314, 3.5042], [-6.5706, 2.5497, 2.5987], [-7.4028, 0.8446, 5.6753], [-9.3311, 2.5616, 0.4495], [-10.1612, 4.3421, 3.5365], [-6.5566, 6.0395, 2.6255], [-7.3803, -6.0233, -0.4207], [-9.3681, 6.0388, 0.4532], [-10.165, -2.5899, -2.6168], [-6.555, 9.5132, 2.6274], [-7.2406, -2.6037, -0.2899], [-9.3504, -0.8619, 6.579], [0.0022, -0.8711, 4.9784], [-2.8953, -2.6043, 1.8787], [-2.8286, -0.8644, 4.2237], [-5.5566, -2.5697, 7.3106], [-0.0041, -0.8893, 11.0869], [-2.7613, -2.5798, 8.018], [-2.8022, 9.4886, 4.2406], [-5.5664, 0.7917, 1.1618], [-0.0079, 2.5906, 4.9612], [-2.7698, 0.871, 1.899], [-2.7965, 2.5934, 4.2461], [-5.5798, 0.9016, 7.3029], [-0.0049, -7.7681, 4.9577], [-2.7888, 0.8787, 8.0202], [-2.8073, -7.7447, 4.2468], [-5.5699, 4.3023, 1.1635], [-0.0427, 6.0497, 4.9685], [-2.7814, 4.3102, 1.8888], [-2.8158, 6.0361, 4.2356], [-5.517, -6.0443, 1.1265], [0.0402, -4.2861, 5.0017], [-2.782, 4.3121, 8.0383], [-2.8246, -4.3172, 4.2296], [-11.1606, -6.0328, 1.1816], [-5.5977, -4.2867, 4.9395], [-8.3559, -6.0154, 1.8666], [-8.4329, -4.3177, 4.307], [-11.1348, -2.5719, 1.1908], [-5.6156, -0.8552, 4.9647], [-7.3976, -3.0894, 2.0298], [-8.3928, -0.9325, 4.2303], [-11.1431, 0.8637, -4.9426], [-5.5953, 2.5792, -1.1636], [-8.3579, -9.4652, 1.8913], [-8.386, 2.622, -1.8936], [-11.1635, 0.8839, 1.1763], [-5.6093, 2.5521, 4.9167], [-8.3662, 0.7695, 1.8806], [-8.3921, 2.5761, 4.2222], [-11.1446, 4.3117, 1.1921], [-5.6006, 6.0533, 4.9538], [-8.3541, 4.3109, 1.8931], [-8.3613, -4.282, -1.8685], [-11.1794, 7.7632, 1.1952], [-5.6021, -0.8805, -1.1832], [-8.3515, 7.7664, 1.8911], [-8.3723, -0.8884, -1.8774]]}}}, "along b": {"the hops in one period of r²SCAN's route, each in some orientation and sense": [9, 5, 5, 9, 6, 2, 2, 6], "limiting hop": {"r²SCAN": 9, "PBEsol": 9, "RPBE": 9}, "migration barrier, eV": {"r²SCAN": 0.86, "PBEsol": 0.76, "RPBE": 0.75, "spread": "0.11 eV, or 14% of their mean size"}, "activation energy, with its formation, eV": {"r²SCAN": 2.35, "PBEsol": 2.55, "RPBE": 2.11, "spread": "0.43 eV, or 19% of their mean size"}, "r²SCAN migration volume": -5.0, "rates": {"r²SCAN unstable mode, i THz": 1.9, "r²SCAN Vineyard prefactor from form 1, in the fixed cell, THz": 410.0, "prefactor with thermal expansion, as used, THz": 49.0, "log10 of the passages over one such saddle each way, per second, over the number of defects in the lowest form": {"100 °C": {"r²SCAN": 2.1, "PBEsol": 3.4, "RPBE": 3.6, "spread": 1.5}, "300 °C": {"r²SCAN": 6.1, "PBEsol": 7.0, "RPBE": 7.1, "spread": 1.0}, "400 °C": {"r²SCAN": 7.3, "PBEsol": 8.0, "RPBE": 8.1, "spread": 0.8}}}, "log10 of the defect's own diffusion coefficient at 300 °C, in cm²/s": {"r²SCAN": -9.6, "PBEsol": -8.9, "RPBE": -8.7}, "limiting saddle, in r²SCAN": {"moving atoms": [{"element": "Pd", "off the straight line": 0.03, "neighbours": {"Si": "1 at 2.37, 1 at 2.41, 1 at 3.00, 1 at 3.04, 1 at 3.08", "Pd": "1 at 2.87, 2 at 2.90"}, "Bader charge": -0.39, "Bader volume": 19.6}], "structure": {"elements, in order": "Si47Pd47", "positions": [[-4.7011, -2.5851, 3.267], [-1.0281, -0.8515, 2.6014], [-1.8344, -2.596, 5.6934], [-4.5741, 7.9293, 3.6056], [-0.9659, -0.8538, 8.7349], [-1.9138, 7.8083, 5.7266], [-3.7865, -0.8654, 6.552], [-4.6048, 0.8508, 3.49], [-1.0189, 2.569, 2.6265], [-1.8497, 0.8687, 5.6922], [-3.7913, 2.4845, 0.441], [-4.6468, -9.7633, 3.6551], [-1.0014, 2.5865, 8.7521], [-1.8905, 0.8085, -0.3898], [-3.8067, 2.6013, 6.6121], [-4.6261, 4.3478, 3.503], [-0.9983, -4.3215, 8.7535], [-1.8475, 4.3458, 5.7256], [-3.7869, -4.3091, 6.5869], [-4.6225, -6.071, 3.5367], [-1.0149, -4.2956, 2.622], [-1.844, -6.0623, 5.6873], [-3.8473, 6.1774, 6.6182], [-10.1835, 4.3295, -2.6211], [-6.511, -4.1452, 2.5878], [-7.3635, 4.3149, -0.4764], [-9.3492, -4.3266, 0.4231], [-10.1826, -2.5911, 3.4996], [-6.4302, -1.1111, 2.3472], [-7.3585, -2.5682, 5.6944], [-9.3556, -0.8538, 0.4302], [-10.1963, 0.8653, -2.6457], [-6.5404, -7.7155, 2.5959], [-7.3357, 0.8064, -0.4613], [-9.3529, -7.7725, 0.4331], [-10.1662, 0.8634, 3.4988], [-6.5537, 2.5594, 2.6391], [-7.3602, 0.8214, 5.6517], [-9.3441, 2.5898, 0.4202], [-10.1677, 4.3197, 3.5079], [-6.5497, 6.0226, 2.6131], [-7.3625, -5.9881, -0.4493], [-9.3524, 6.051, 0.4315], [-10.1925, -2.5782, -2.6377], [-6.5069, 9.5457, 2.7439], [-7.2576, -2.484, -0.3697], [-9.3256, -0.8629, 6.5277], [-0.0287, -0.8541, 4.9391], [-2.7333, -2.5871, 1.9122], [-2.8326, -0.8733, 4.2326], [-5.5678, -2.5548, 7.3648], [0.0073, -0.8641, 11.0702], [-2.778, -2.5927, 8.0335], [-2.7325, 9.5045, 4.2235], [-5.5897, 0.8663, 1.2071], [-0.0213, 2.6005, 4.9501], [-2.7371, 0.8858, 1.9375], [-2.83, 2.6269, 4.2811], [-5.5848, 0.8805, 7.2867], [-0.0172, -7.7691, 4.9467], [-2.8145, 0.8557, 8.0295], [-2.8086, -7.7746, 4.2462], [-5.5693, 4.2563, 1.1546], [-0.0237, 6.0575, 4.9596], [-2.7911, 4.2841, 1.8809], [-2.8089, 6.0034, 4.2364], [-5.5637, -5.9035, 1.1824], [-0.0176, -4.3115, 4.9482], [-2.7788, 4.3102, 8.0412], [-2.8346, -4.3283, 4.2629], [-11.1688, -6.0533, 1.166], [-5.6004, -4.2941, 4.9847], [-8.3725, -6.0578, 1.8797], [-8.3618, -4.3017, 4.2225], [-11.1454, -2.5963, 1.1597], [-5.5901, -0.8918, 4.9456], [-8.3632, -2.6054, 1.8495], [-8.3323, -0.8868, 4.1692], [-11.1486, 0.8579, -4.979], [-5.601, 2.4629, -1.1976], [-8.3484, -9.4978, 1.876], [-8.3887, 2.589, -1.9072], [-11.1661, 0.8766, 1.1542], [-5.5993, 2.6281, 4.9689], [-8.3804, 0.8923, 1.8687], [-8.3765, 2.5945, 4.2451], [-11.1573, 4.3268, 1.1712], [-5.5919, 6.1282, 4.9486], [-8.3571, 4.3208, 1.8799], [-8.3736, -4.2602, -1.8873], [-11.1583, 7.7735, 1.1652], [-5.1064, -1.4894, -0.3637], [-8.3541, 7.7717, 1.8826], [-8.3862, -0.8726, -1.8795]]}}}, "along c": {"the hops in one period of r²SCAN's route, each in some orientation and sense": [10, 7, 8, 2, 10, 7, 8, 2], "limiting hop": {"r²SCAN": 10, "PBEsol": 10, "RPBE": 10}, "energies and rates": "the same as along a", "log10 of the defect's own diffusion coefficient at 300 °C, in cm²/s": {"r²SCAN": -10.1, "PBEsol": -9.2, "RPBE": -9.3}}}, "for reference, copper's vacancy, calculated alike": {"migration barrier, eV": {"r²SCAN": 0.81, "PBEsol": 0.82, "RPBE": 0.69}, "activation energy, with its formation, eV": {"r²SCAN": 1.96, "PBEsol": 2.07, "RPBE": 1.68}}, "doubts": ["Some of these results are doubtful; see the notes after them."], "notes_on_the_results": {"doubts": ["The potential's search left paths untried or unsettled that might be lower."]}, "run_times": ["r²SCAN relaxation of the crystal, and its stresses in each functional, in our DFT code (8 atoms): 150 s on 16 vCPUs (AMD EPYC).", "r²SCAN relaxation in our DFT code (96 atoms): 15 s on 16 vCPUs (AMD EPYC).", "r²SCAN single point, with a search for lower electronic states, in our DFT code (96 atoms): 338 s on 16 vCPUs (AMD EPYC).", "PBEsol single point, with a search for lower electronic states, in our DFT code (96 atoms): 97 s on 16 vCPUs (AMD EPYC).", "RPBE single point, with a search for lower electronic states, in our DFT code (96 atoms): 88 s on 16 vCPUs (AMD EPYC).", "r²SCAN vibrations in our DFT code, 6 runs (94 to 96 atoms): 14 to 480 s each on one H200.", "search for forms and paths on a learned potential (94 atoms): 9,982 s on 16 vCPUs (AMD EPYC).", "r²SCAN single points on proposed structures in our DFT code, 8 runs (94 atoms): 11 to 19 s each on one H200.", "r²SCAN relaxation in our DFT code, 12 runs (94 atoms): 7 to 18 s each on one H200.", "r²SCAN climbing-image elastic band in our DFT code, 14 runs (94 atoms): 16 to 27 s each on one H200.", "r²SCAN single point, with a search for lower electronic states, in our DFT code, 21 runs (94 atoms): 15 to 26 s each on one H200.", "PBEsol single point, with a search for lower electronic states, in our DFT code, 21 runs (94 atoms): 11 to 26 s each on one H200.", "RPBE single point, with a search for lower electronic states, in our DFT code, 21 runs (94 atoms): 12 to 22 s each on one H200."]}